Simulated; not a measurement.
{"material": "Fm-3m ZrC(100) on Fm-3m SrS(100)", "family": "metals on semiconductors and insulators", "design": {"substrate": "SrS", "film": "ZrC", "fit": 1}, "method": "One abrupt interface between two stoichiometric slabs in vacuum, at 0 K, with the film strained to the substrate. Indices are on the axes of each space group's standard setting. Each crystal was relaxed beforehand in r²SCAN+rVV10 in VASP. The learned potential PET-MAD ranked its faces and endings, and with D3 chose the arrangement, and but for magnetic metals and some other magnets set the film's thinning and inner displacements and each slab's far face, which DFT holds as they are. r²SCAN+rVV10 in our DFT code (PAW, 480 eV, dipole correction) relaxed up to 6 Å on each side of the interface, and the same atoms of each slab alone, for up to three pairs of endings. The values are those of the pair with the highest work of separation less the cost of its two cuts, which is the potential's less what the bare slabs gain in DFT. Band edges are those of the unstrained bulk crystals in HSE06, plus any spin–orbit shift from r²SCAN in VASP, lined up by the atoms' potentials in each slab's middle, and followed to the interface along any field there.", "check_against_measurements": {"summary": "The barriers were compared with published measurements on 249 pairs, whatever face was measured and with a pair's two barriers related by its measured gap, and were 0.45 eV off for electrons and 0.53 for holes (root mean square), with the largest misses on wide gaps. Their differences between two substrates under one metal beat predicting none, though for electrons only narrowly without the gaps of over 5 eV, but those between two metals on one substrate didn't: they were 0.44 eV off against 0.38, though 70% of those measured at 0.2 eV or more had the right sign. The works were compared with those of 62 pairs, mostly from liquid drops on ceramics or glass and then raised by 28% (the median by which the solid metals' calculated surface energies exceed their liquids' measured surface tensions), and were 0.76 J/m² too high on average, most of all on nitrides, SiC and diamond, and their differences were worse than predicting none (1.04 against 0.54 J/m²). The dipole is unchecked. Where two metals' barriers were calculated to differ by 0.65 eV or more, the measured difference was typically a third of that, so a ranking of metals is the calculation's, and may not hold in real contacts. The 25 electron barriers that were calculated at 0.6 eV or less, with 1.5 eV or more for holes, were 0.5 eV too low on average. About a fifth of the library was added after this comparison: most of its magnets, ordered alloys and semimetals, every crystal of over 24 atoms, and those with Pr, Nd or a noble gas. Eleven electron barriers with those metals, seven of them Cr's, were then 0.77 eV off, or 0.43 without Cr on BN, which was 2.2 eV too low. Three more were stopped unfinished.", "properties": {"electron barrier": {"bar": "missed, with an error in a change of substrate of 0.63 eV, against a bar of 0.40 and 1.31 for predicting no change", "least_change_taken_as_resolved": "0.65 eV"}, "hole barrier": {"bar": "missed, with an error in a change of substrate of 0.80 eV, against a bar of 0.40 and 1.71 for predicting no change", "least_change_taken_as_resolved": "0.8 eV"}}, "failed": {"a barrier's change between two metals on one substrate": "an error of 0.44 eV, against a bar of 0.40 and 0.38 for predicting no change", "work of separation": "an error in a change of 1.04 J/m², against a bar of 0.45 and 0.54 for predicting no change"}}, "warnings": ["Nothing tests how far the two crystals would react in time, or whether this interface could be grown. Other faces, endings or oxygen contents can give very different values."], "caution": "Some of these results are doubtful; see the notes after them.", "substrate": {"formula": "SrS", "space_group": "Fm-3m", "lattice_lengths_A": [6.025, 6.025, 6.025], "face": "(100)", "cells_in_the_ending": 1, "outer_planes_before_relaxing": "SrS, SrS at 3.0 Å", "on_the_relaxed_bare_face": "each element's outermost atom lies at a depth of 0.0 Å for S and 0.0 Å for Sr", "hse06_gap_eV": 3.42, "r2scan_rvv10_gap_without_spin_orbit_coupling_eV": 2.86, "spin_orbit_coupling_included": true, "bare_ionisation_energy_eV": 5.1, "bare_electron_affinity_eV": 1.68}, "film": {"formula": "ZrC", "space_group": "Fm-3m", "lattice_lengths_A": [4.705, 4.705, 4.705], "face": "(100)", "cells_in_the_ending": 1, "outer_planes_before_relaxing": "ZrC, ZrC at 2.4 Å", "on_the_relaxed_bare_face": "each element's outermost atom lies at a depth of 0.0 Å for C and 0.0 Å for Zr", "note": "The lattice lengths are the unstrained crystal's, and the bare levels the strained film's.", "bare_work_function_eV": 4.16}, "fit": "8 cells of ZrC(100) on 5 of SrS(100), with [010] along [01-3], in 90.7 Å² and 140 atoms; the film is strained by +1.2% and +1.2% in the plane and −0.4% along its normal", "values": {"electron_barrier_eV": 1.69, "hole_barrier_eV": 1.73, "work_of_separation_J_per_m2": 0.59, "shortest_distance_across_A": 2.84, "interface_dipole_eV": 0.79}, "standard_errors": {}, "definitions": {"electron_barrier_eV": "The substrate's conduction edge less the Fermi level.", "hole_barrier_eV": "The Fermi level less the substrate's valence edge.", "work_of_separation_J_per_m2": "The energy to part the interface into two relaxed slabs, with the film still strained.", "shortest_distance_across_A": "The shortest distance between an atom of the substrate and one of the film.", "interface_dipole_eV": "How far joining raises the film's levels against the substrate's, from where a common vacuum level puts them."}, "search": ["the learned potential PET-MAD, with D3's dispersion, relaxed 32 placings, and has a work of separation of 0.71 J/m² for this one", "SrS ends, before relaxing and in one cell of its face, in SrS, SrS at 3.0 Å", "ZrC ends, before relaxing and in one cell of its face, in ZrC, ZrC at 2.4 Å"], "other_endings": [], "bonding": "shortest distance across 2.84 Å (Zr–S, the film's atom first); contacts within 1.17 times their covalent radii and 0.7 Å of both atoms' shortest: Zr–S 1.1 per nm² at 2.84 Å, C–Sr 4.4 per nm² at 3.14–3.16 Å, Zr–Sr 9.9 per nm² at 3.34–3.79 Å", "structure": {"cell_A": [[4.26, 8.521, 0.0], [-8.521, 4.26, 0.0], [0.0, 0.0, 40.96]], "symbols": "Sr S Sr S Sr S Sr S Sr S Sr S Sr S Sr S Sr S Sr S Sr S Sr S Sr S Sr S Sr S Sr S Sr S Sr S Sr S Sr S Sr S Sr S Sr S Sr S Sr S Sr S Sr S Sr S Sr S Sr S Zr C Zr C Zr C Zr C Zr C Zr C Zr C Zr C Zr C Zr C Zr C Zr C Zr C Zr C Zr C Zr C Zr C Zr C Zr C Zr C Zr C Zr C Zr C Zr C Zr C Zr C Zr C Zr C Zr C Zr C Zr C Zr C Zr C Zr C Zr C Zr C Zr C Zr C Zr C Zr C", "substrate_atoms": 60, "positions_from_the_learned_potential_A": [[-2.13, 6.39, 6.83], [-4.26, 8.52, 6.78], [-4.26, 4.26, 9.77], [-2.13, 6.39, 9.78], [-2.13, 6.39, 12.79], [-4.26, 4.26, 12.79], [-4.26, 4.26, 15.8], [-2.13, 6.39, 15.8], [-2.12, 6.4, 18.82], [-4.27, 4.27, 18.81], [-4.36, 4.3, 21.83], [-2.03, 6.48, 21.79], [-2.13, 10.65, 6.83], [-8.52, 4.26, 6.78], [-4.26, 8.52, 9.77], [-2.13, 10.65, 9.78], [-2.13, 10.65, 12.79], [-4.26, 8.52, 12.79], [-4.26, 8.52, 15.8], [-2.13, 10.65, 15.8], [-2.13, 10.65, 18.82], [-4.25, 8.51, 18.81], [-4.16, 8.47, 21.83], [-2.13, 10.65, 21.86], [-6.39, 6.39, 6.83], [0.0, 4.26, 6.78], [-8.52, 4.26, 9.77], [-6.39, 6.39, 9.78], [-6.39, 6.39, 12.79], [0.0, 0.0, 12.79], [0.0, 0.0, 15.8], [-6.39, 6.39, 15.8], [-6.4, 6.37, 18.82], [4.25, 8.51, 18.81], [-4.31, 12.67, 21.83], [-6.48, 6.29, 21.79], [2.13, 6.39, 6.83], [0.0, 8.52, 6.78], [0.0, 4.26, 9.77], [2.13, 6.39, 9.78], [2.13, 6.39, 12.79], [-0.0, 4.26, 12.79], [-0.0, 4.26, 15.8], [2.13, 6.39, 15.8], [2.15, 6.38, 18.82], [0.0, 4.26, 18.81], [0.0, 4.25, 21.74], [2.22, 6.29, 21.79], [-2.13, 2.13, 6.83], [-4.26, 4.26, 6.78], [0.0, 8.52, 9.77], [-2.13, 2.13, 9.78], [-2.13, 2.13, 12.79], [-0.0, 8.52, 12.79], [-0.0, 8.52, 15.8], [-2.13, 2.13, 15.8], [-2.15, 2.14, 18.82], [0.01, 8.53, 18.81], [0.04, 8.62, 21.83], [-2.22, 2.22, 21.78], [-7.47, 5.34, 34.11], [-5.34, 4.27, 34.18], [-5.34, 4.27, 31.83], [-7.47, 5.33, 31.87], [-7.47, 5.34, 29.52], [-5.34, 4.27, 29.52], [-5.34, 4.24, 27.16], [-7.45, 5.33, 27.16], [-7.45, 5.4, 24.92], [-5.26, 4.26, 24.79], [-5.34, 9.6, 34.11], [-3.21, 8.53, 34.18], [-3.21, 8.53, 31.83], [-5.34, 9.59, 31.87], [-5.34, 9.6, 29.52], [-3.21, 8.53, 29.52], [-3.21, 8.57, 27.16], [-5.34, 9.62, 27.16], [-5.41, 9.62, 24.92], [-3.28, 8.53, 24.79], [-2.15, 10.66, 34.11], [-0.01, 9.59, 34.18], [-0.02, 9.6, 31.83], [-2.15, 10.66, 31.87], [-2.14, 10.66, 29.52], [-0.01, 9.6, 29.52], [-0.05, 9.6, 27.16], [-2.15, 10.66, 27.11], [-2.15, 10.66, 24.72], [-0.02, 9.52, 24.79], [-3.21, 3.21, 34.11], [-1.08, 2.14, 34.18], [-1.08, 2.14, 31.83], [-3.21, 3.2, 31.87], [-3.21, 3.21, 29.52], [-1.08, 2.14, 29.52], [-1.08, 2.12, 27.23], [-3.22, 3.18, 27.16], [-3.15, 3.18, 24.93], [-1.01, 2.14, 24.94], [-4.28, 6.4, 34.11], [-2.14, 5.33, 34.18], [-2.15, 5.34, 31.83], [-4.28, 6.4, 31.87], [-4.27, 6.4, 29.52], [-2.14, 5.34, 29.52], [-2.17, 5.33, 27.23], [-4.28, 6.4, 27.15], [-4.28, 6.4, 24.95], [-2.15, 5.27, 24.94], [-1.08, 7.47, 34.11], [1.05, 6.4, 34.18], [1.05, 6.4, 31.83], [-1.08, 7.46, 31.87], [-1.08, 7.47, 29.52], [1.05, 6.4, 29.52], [1.04, 6.42, 27.23], [-1.11, 7.47, 27.16], [-1.11, 7.4, 24.92], [0.98, 6.4, 24.94], [2.11, 8.53, 34.11], [-4.27, 11.72, 34.18], [-4.28, 11.73, 31.83], [2.11, 8.53, 31.87], [2.12, 8.53, 29.52], [-4.27, 11.73, 29.52], [-4.24, 11.73, 27.16], [2.11, 8.53, 27.15], [2.11, 8.53, 24.95], [-4.27, 11.8, 24.79], [-0.02, 4.27, 34.11], [-6.4, 7.46, 34.18], [-6.41, 7.47, 31.83], [-0.02, 4.27, 31.87], [-0.01, 4.27, 29.52], [-6.4, 7.47, 29.52], [-6.39, 7.47, 27.23], [-0.02, 4.27, 27.23], [-0.02, 4.27, 25.08], [-6.41, 7.54, 24.93]], "relaxed_positions_A": [[-2.13, 6.39, 6.83], [-4.26, 8.52, 6.78], [-4.26, 4.26, 9.77], [-2.13, 6.39, 9.78], [-2.13, 6.39, 12.79], [-4.26, 4.26, 12.79], [-4.26, 4.26, 15.8], [-2.13, 6.39, 15.8], [-2.12, 6.4, 18.81], [-4.27, 4.27, 18.8], [-4.34, 4.3, 21.79], [-2.04, 6.48, 21.8], [-2.13, 10.65, 6.83], [-8.52, 4.26, 6.78], [-4.26, 8.52, 9.77], [-2.13, 10.65, 9.78], [-2.13, 10.65, 12.79], [-4.26, 8.52, 12.79], [-4.26, 8.52, 15.8], [-2.13, 10.65, 15.8], [-2.13, 10.65, 18.82], [-4.25, 8.51, 18.8], [-4.17, 8.48, 21.8], [-2.13, 10.65, 21.88], [-6.39, 6.39, 6.83], [0.0, 4.26, 6.78], [-8.52, 4.26, 9.77], [-6.39, 6.39, 9.78], [-6.39, 6.39, 12.79], [0.0, 0.0, 12.79], [0.0, 0.0, 15.8], [-6.39, 6.39, 15.8], [-6.4, 6.38, 18.81], [4.25, 8.51, 18.8], [-4.31, 12.69, 21.8], [-6.47, 6.3, 21.8], [2.13, 6.39, 6.83], [0.0, 8.52, 6.78], [0.0, 4.26, 9.77], [2.13, 6.39, 9.78], [2.13, 6.39, 12.79], [0.0, 4.26, 12.79], [0.0, 4.26, 15.8], [2.13, 6.39, 15.8], [2.14, 6.38, 18.82], [0.0, 4.26, 18.81], [0.0, 4.26, 21.75], [2.22, 6.3, 21.81], [-2.13, 2.13, 6.83], [-4.26, 4.26, 6.78], [0.0, 8.52, 9.77], [-2.13, 2.13, 9.78], [-2.13, 2.13, 12.79], [0.0, 8.52, 12.79], [0.0, 8.52, 15.8], [-2.13, 2.13, 15.8], [-2.14, 2.14, 18.81], [0.01, 8.53, 18.8], [0.04, 8.6, 21.79], [-2.22, 2.21, 21.8], [-7.48, 5.34, 34.11], [-5.34, 4.27, 34.19], [-5.34, 4.27, 31.84], [-7.48, 5.33, 31.87], [-7.47, 5.34, 29.53], [-5.34, 4.27, 29.53], [-5.35, 4.24, 27.16], [-7.44, 5.33, 27.17], [-7.45, 5.4, 24.92], [-5.26, 4.26, 24.82], [-5.35, 9.6, 34.11], [-3.21, 8.53, 34.19], [-3.21, 8.53, 31.84], [-5.35, 9.59, 31.87], [-5.34, 9.6, 29.53], [-3.21, 8.53, 29.53], [-3.21, 8.56, 27.16], [-5.34, 9.62, 27.17], [-5.41, 9.62, 24.91], [-3.29, 8.54, 24.81], [-2.15, 10.66, 34.11], [-0.02, 9.59, 34.19], [-0.02, 9.6, 31.84], [-2.15, 10.66, 31.87], [-2.15, 10.66, 29.53], [-0.02, 9.6, 29.53], [-0.04, 9.6, 27.16], [-2.15, 10.66, 27.13], [-2.15, 10.66, 24.72], [-0.02, 9.52, 24.81], [-3.22, 3.21, 34.11], [-1.08, 2.14, 34.19], [-1.08, 2.14, 31.84], [-3.22, 3.2, 31.87], [-3.21, 3.21, 29.53], [-1.08, 2.14, 29.53], [-1.09, 2.12, 27.22], [-3.22, 3.18, 27.17], [-3.15, 3.18, 24.92], [-1.01, 2.14, 24.95], [-4.28, 6.4, 34.11], [-2.15, 5.33, 34.19], [-2.15, 5.34, 31.84], [-4.28, 6.4, 31.87], [-4.28, 6.4, 29.53], [-2.15, 5.34, 29.53], [-2.17, 5.34, 27.22], [-4.28, 6.4, 27.16], [-4.28, 6.4, 24.95], [-2.15, 5.26, 24.95], [-1.09, 7.47, 34.11], [1.05, 6.4, 34.19], [1.05, 6.4, 31.84], [-1.08, 7.46, 31.87], [-1.08, 7.47, 29.53], [1.05, 6.4, 29.53], [1.05, 6.42, 27.22], [-1.11, 7.47, 27.17], [-1.11, 7.4, 24.91], [0.98, 6.4, 24.94], [2.11, 8.53, 34.11], [-4.28, 11.72, 34.19], [-4.28, 11.73, 31.84], [2.11, 8.53, 31.87], [2.11, 8.53, 29.53], [-4.28, 11.73, 29.53], [-4.25, 11.72, 27.16], [2.11, 8.53, 27.16], [2.11, 8.53, 24.95], [-4.27, 11.81, 24.81], [-0.02, 4.27, 34.11], [-6.41, 7.46, 34.19], [-6.41, 7.47, 31.84], [-0.02, 4.27, 31.87], [-0.02, 4.27, 29.53], [-6.41, 7.47, 29.53], [-6.39, 7.46, 27.22], [-0.02, 4.27, 27.23], [-0.02, 4.27, 25.08], [-6.41, 7.54, 24.94]], "largest_force_eV_per_A": 0.034}, "notes_on_the_results": {"known_limit": "Against measurements of liquid metals on crystals with a gap, this method's works of separation did worse than predicting no change. They are those of ideal, clean faces, and can be many times the measured ones, above all on diamond, SiC and nitrides. Our DFT code often warns that a k-mesh, which is shifted off Γ, lacks the crystal's symmetry. For 107 bulk crystals with that warning, the HSE06 gaps were within 0.1 eV of VASP's. Its effect on the slabs is untested. "}, "run_times": ["structure search with the learned potential PET-MAD and D3 (140 atoms): 93 s on 16 vCPUs (AMD EPYC).", "r²SCAN+rVV10 potentials and edges of a bulk crystal in our DFT code (2 atoms): 4 s on 16 vCPUs (AMD EPYC).", "HSE06 band edges of a bulk crystal in our DFT code (2 atoms): 4 s on 16 vCPUs (AMD EPYC).", "r²SCAN+rVV10 relaxation of a slab in our DFT code, 3 runs (60 to 140 atoms): 27 to 262 s each on 16 vCPUs (AMD EPYC, Intel Xeon).", "r²SCAN+rVV10 single point of a slab in our DFT code, 3 runs (60 to 140 atoms): 49 to 237 s each on 16 vCPUs (AMD EPYC)."]}